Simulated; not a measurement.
{"reaction": "Ti(CH3)2Cp2 + BH3 → TiH(CH3)Cp2 + BH2CH3", "what": "Exchange of ligands in the gas: CH3 on Ti changes places with H on the B of BH3.", "abbreviations": {"Cp": "cyclopentadienyl, C5H5"}, "about": "One reaction of two uncharged molecules in the gas. The first is a precursor for atomic layer or chemical vapour deposition, a fragment of one or the product of its earlier exchanges, and the other a co-reactant, etchant, by-product or radical that it may meet. Such reactions run where doses overlap, and are only analogues of those on a surface. The reaction was listed by rule, so the same pair may react faster in another way, and its molecules may never have been made. Each is taken as a monomer, though some, such as BH3 and many of Al's, dimerise. Formulas show which atoms are joined, and no multiple bonds.", "method": {"program": "PySCF 2.15.1, in Gaussian basis sets with density fitting. Elements beyond Kr have scalar-relativistic core potentials, and lighter ones no relativity.", "search": "The learned potential OrbMol-v2 searched each molecule's shapes, conformers and spins. It sought the path from random guesses with the bonds half made, and by drawing the free molecules together, and followed each saddle down on both sides. Isomers of one complex are taken to interconvert freely.", "structures": "The lowest few forms of each molecule and the lowest path's saddles were relaxed in ωB97X-D3(BJ), in def2-TZVP with def2-SVP on C and H. So were that path's intermediates, and the reactants' complex and the deepest one where the potential binds them by over 34 kJ/mol, in one whole spin. That functional also gave the harmonic vibrations (by finite differences), the dipoles, the Mayer bond orders and the Hirshfeld charges, whose free atoms are spherical, spin-restricted Hartree–Fock ones.", "energies": "Single points on those structures in def2-TZVPD, with no counterpoise correction. ωB97M-V is the main method, and each molecule has the spin that is lowest in it. Open shells are unrestricted, and so is a singlet saddle, pair's complex or molecule with a partly filled d shell, where ωB97X-D3(BJ) finds that lower. Those states were tested for stability only in that functional, from which the others start. The d⁰ molecules of Cr, Ru and Os were tested too, unless a doubt says otherwise, but are taken as open shells only where all four functionals prefer that by 8 kJ/mol or more, since exact exchange favours it. Other singlet molecules are restricted and untested. r²SCAN has no exact exchange, and usually puts barriers too low. Spin–orbit coupling is left out, but for the levels of free O, OH and halogen atoms, which are from separate first-order PBE0 runs in our DFT code.", "thermal_terms": "Ideal gases at 1 bar, of rigid rotors with unscaled harmonic vibrations, each in one conformer. The entropy of modes under about 100 cm⁻¹ is damped by Grimme's formula. All the methods share these terms.", "rates": "Transition-state theory from the free reactants over each saddle, with Eckart's tunnelling. That is in series with their meeting, as hard spheres 5 Å across, and with the products' parting, by detailed balance with such a meeting (or for a single product, with its falling apart at kT/h). They're forward rates, in the limit of high pressure, with any complex in a steady state. An error of 10 kJ/mol changes one eightfold at 300 °C. The shared entropies' error can be tenfold too, and isn't in the spread."}, "known_errors": ["Against measurements on small molecules, ωB97M-V missed three of our five marks. Its reaction enthalpies are off by 7 kJ/mol on average (8%) in 27 cases with no transition metal, which passed, and by 20 (24%) in 14 with one, which missed. Its 16 rates of abstraction are off threefold on average, which passed. Its 12 other rates are off twentyfold, and their changes between like cases by 106%, which missed. The worst are its only two of transition metals: Ti(NMe2)4 with NH3 is ten million times too slow, for no known reason, and Fe(CO)4 with H2, which changes spin, 20,000 times too fast. Its 20 activation energies are off by 7 kJ/mol (42%), which missed. In that order CCSD(T), which lacks that Ti case, is off by 6%, 16%, elevenfold, eightfold and 21%. Four more cases have no calculated rate. Nearly all the rates are of silanes and germanes, and none is of Mo, W, Ru, Rh or Ir, nor of an exchange between centres, a silylation, an addition to an oxo or a transfer of O.", "In 47 random cases with a rate, most of them small, a separate search from other random starts gave one over ten times higher in 1 (2%), by 300,000 times, and over ten times lower in 2.", "DFT refines only the potential's lowest saddle for a stage, unless that fails. "], "molecules": {"Ti(CH3)2Cp2": {"spin": "singlet", "reacting_bonds": ["Ti–C 2.14 Å, order 1.11"], "dipole_D": 1.65, "symmetry_number": 2}, "BH3": {"spin": "singlet", "reacting_bonds": ["B–H 1.20 Å, order 0.98"], "charges_e": ["B +0.18"], "dipole_D": 0.0, "symmetry_number": 6}, "TiH(CH3)Cp2": {"spin": "singlet", "reacting_bonds": ["Ti–H 1.68 Å, order 0.90"], "dipole_D": 1.83, "symmetry_number": 1}, "BH2CH3": {"spin": "singlet", "reacting_bonds": ["B–C 1.56 Å, order 1.16"], "charges_e": ["B +0.18"], "dipole_D": 0.71, "symmetry_number": 1}}, "reaction_enthalpy_at_298_K_kJ_mol": {"ωB97M-V": -48.1, "PW6B95-D3(BJ)": -45.2, "PBE0-D3(BJ)": -50.8, "r²SCAN-D4": -46.7, "range": "5.6 kJ/mol, 12% of their mean size", "signs": "agree"}, "of_which_zero_point_kJ_mol": -0.4, "ωB97M-V_reaction_free_energy_at_1_bar_kJ_mol": {"100 °C": -63.2, "200 °C": -67.0, "300 °C": -70.7, "400 °C": -74.3}, "paths": [{"whole_spin": "singlet", "tries": 208, "path": "The lowest found. A lower one may exist.", "stages": [{"imaginary_mode_cm-1": "96i", "enthalpy_over_the_free_reactants_at_298_K_kJ_mol": {"ωB97M-V": -5.0, "PW6B95-D3(BJ)": -13.0, "PBE0-D3(BJ)": -14.2, "r²SCAN-D4": -12.2, "range": "9.2 kJ/mol, 83% of their mean size", "signs": "agree"}, "of_which_zero_point_kJ_mol": 13.3, "entropy_at_298_K_J_mol_K": -155.4, "parting": ["Ti–C 2.17 Å, order 0.96", "B–H 1.20 Å, order 0.96"], "forming": ["Ti–H 3.17 Å, order 0.00", "B–C 2.27 Å, order 0.23"], "other_bonds_between_the_two": ["H–B 1.54 Å, order 0.18"], "charge_on_the_first_reactants_atoms_e": 0.2, "structure_Å": "Ti 0.00 0.00 0.00; C 0.70 -0.24 2.04; H 1.37 -1.05 2.48; H -0.22 -0.59 2.55; H 1.01 0.69 2.52; C -1.63 1.11 0.85; H -2.31 0.47 1.42; H -1.24 1.88 1.54; H -2.22 1.63 0.07; C 1.15 0.72 -1.97; H 1.15 0.10 -2.87; C 0.19 1.70 -1.64; H -0.69 1.97 -2.22; C 0.57 2.27 -0.39; H 0.05 3.07 0.12; C 1.74 1.62 0.05; H 2.28 1.81 0.97; C 2.09 0.64 -0.92; H 2.93 -0.04 -0.86; C -1.43 -1.88 0.48; H -1.96 -1.93 1.43; C -0.13 -2.37 0.23; H 0.51 -2.88 0.95; C 0.22 -2.05 -1.10; H 1.16 -2.28 -1.59; C -0.89 -1.38 -1.69; H -0.96 -1.01 -2.71; C -1.90 -1.27 -0.71; H -2.86 -0.78 -0.83; B 2.73 -1.22 1.77; H 3.30 -0.17 1.83; H 2.87 -1.97 2.70; H 2.56 -1.73 0.70"}], "lowest_complexes_found": [{"what": "the products' complex", "enthalpy_over_the_free_reactants_at_298_K_kJ_mol": {"ωB97M-V": -168.1, "PW6B95-D3(BJ)": -187.7, "PBE0-D3(BJ)": -193.2, "r²SCAN-D4": -185.2, "range": "25.1 kJ/mol, 14% of their mean size", "signs": "agree"}, "entropy_at_298_K_J_mol_K": -164.7, "parting": ["Ti–C 3.64 Å, order 0.00", "B–H 1.28 Å, order 0.55"], "forming": ["Ti–H 1.87 Å, order 0.36", "B–C 1.60 Å, order 1.15"], "other_bonds_between_the_two": ["Ti–B 2.40 Å, order 0.48", "Ti–H 1.87 Å, order 0.35"], "charge_on_the_first_reactants_atoms_e": 0.21}]}], "rates": {"°C": [100, 200, 300, 400], "log10_rate_constant_cm3_per_molecule_and_s": {"ωB97M-V": [-13.8, -13.8, -13.7, -13.7], "PW6B95-D3(BJ)": [-12.7, -12.9, -13.0, -13.1], "PBE0-D3(BJ)": [-12.5, -12.8, -12.9, -13.0], "r²SCAN-D4": [-12.8, -13.0, -13.1, -13.1], "range": [1.3, 1.0, 0.8, 0.7]}, "ωB97M-V_log10_chance_per_collision": [-4.6, -4.6, -4.6, -4.6], "ωB97M-V_limited_at_300_°C_by": "a saddle", "ωB97M-V_tunnelling_factor_at_the_highest_saddle": [1.0, 1.0, 1.0, 1.0]}, "doubts": ["Some of these results are doubtful; see the notes after them."], "notes_on_the_results": {"doubts": ["Its highest saddle lies below the free reactants in electronic energy, where transition-state theory overstates the rate. No barrier was sought on the way into the complex before it."]}, "run_times": ["search over shapes, conformers and spins, with the learned potential OrbMol-v2, 2 runs (26 to 29 atoms): 190 to 209 s each on 16 vCPUs (AMD EPYC).", "ωB97X-D3(BJ) relaxations and vibrations, and single points in four functionals, in PySCF, 2 runs (26 to 29 atoms): 2,283 to 4,002 s each on 8 vCPUs (AMD EPYC).", "search over shapes, conformers and spins, with the learned potential OrbMol-v2, 2 runs (4 to 7 atoms): 12 to 16 s each on 4 vCPUs (AMD EPYC, Intel Xeon).", "ωB97X-D3(BJ) relaxations and vibrations, and single points in four functionals, in PySCF, 2 runs (4 to 7 atoms): 14 to 70 s each on 4 vCPUs (AMD EPYC, Intel Xeon).", "search for a reaction's path, with the learned potential OrbMol-v2, 2 runs (33 atoms): 1,135 to 2,788 s each on 16 vCPUs (AMD EPYC, Intel Xeon).", "ωB97X-D3(BJ) saddle search and vibrations, and single points in four functionals, in PySCF (33 atoms): 3,608 s on 16 vCPUs (AMD EPYC).", "ωB97X-D3(BJ) relaxation of a complex, its vibrations, and single points in four functionals, in PySCF (33 atoms): 5,389 s on 16 vCPUs (AMD EPYC)."]}